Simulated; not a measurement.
{"formula": "Ba2LaAu6", "space_group": "P6/mmm", "property": "Bader charges", "method": {"name": "r²SCAN, with Bader's analysis of the density", "program": "our DFT code", "known_error": "In our tests on over 100 crystals, our DFT code's and VASP's mean charges of an element differed by 0.01 e in the median, and by about 0.3 e at most, in perchlorates, where our DFT code's match a calculation with all the electrons."}, "notes": ["A Bader charge is not an oxidation state: in a salt it's usually smaller, and in an alloy it also counts how the atoms share the space.", "Our own script averages the atoms' charges, and gives any maximum of the density on a bond between two like atoms of a non-metal or metalloid to those atoms.", "Electrons between the atoms, as in an electride, count as an atom's unless the density has a maximum there.", "The values leave out spin–orbit coupling."], "values": {"mean_charges_e": {"Ba": 1.35, "La": 1.72, "Au": -0.74}, "mean_basin_volumes_Å3": {"Ba": 25.0, "La": 23.2, "Au": 27.8}}, "structure": {"cell": {"a": 8.366, "c": 3.963}, "sites": [["Ba", "2c", "1/3", "2/3", 0], ["La", "1a", 0, 0, 0], ["Au", "6k", 0.3298, 0, 0.5]], "relaxed_in": "r²SCAN", "starting_structure": "a guess, made by putting other elements into a known structure and scaling its cell"}, "ground_state": {"method": "r²SCAN", "program": "our DFT code", "energy_above_hull_meV_per_atom": 42, "magnetic_order": "none"}, "run_times": {"this_property": ["Our DFT code, r²SCAN single point with Bader charges (9 atoms, 468 k-points): 37 s on 4 vCPUs (Intel Xeon)."]}}